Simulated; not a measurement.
{"formula": "CuCo4GaS8", "space_group": "F-43m", "property": "lattice thermal conductivity", "of": {"temperature_K": 300}, "method": {"name": "the phonons' Boltzmann equation with three-phonon, four-phonon and isotope scattering, and wave-like tunnelling between branches, on forces from r²SCAN", "program": "The DFT code, phono3py 4.13 and FourPhonon 1.3, with our own scripts for the force constants", "known_error": "In our test of r²SCAN near 300 K on 44 crystals that are bonded in three dimensions, it lay typically 13% above single crystals' measured values and 50% above polycrystals', and one in ten was off by a factor of 2."}, "notes": ["The conductivity is a mean over directions, for the perfect lattice as it is at 0 K, whether or not that survives to this temperature.", "The force constants were fitted to the forces in 56 randomly displaced supercells, with Born charges found by perturbation theory with r²SCAN.", "The strongest bonds set the cubic forces' share, which says little of a loosely held atom.", "The carriers' medians are weighted by the heat that each mode carries, and that of the free path needn't be the product of the other two. These medians follow whichever modes still carry the heat, so more scattering can raise them.", "Branches are counted from the lowest at each wavevector.", "The phonons' mesh has 729 wavevectors, and a listed mode's share of the heat is that of all its equivalent wavevectors together. The modes nearest Γ also stand for the longer waves that the mesh misses, so their shares, and those of the lowest frequencies, depend on the mesh.", "Tunnelling between branches is in the conductivity, and is left out of the shares of the heat and of the medians.", "The grains' walls are taken to scatter every phonon.", "The crystal is taken as perfectly ordered, and any mixing of its elements on one kind of site, as in a solid solution, would usually lower the conductivity, and greatly if their masses differ widely.", "An element's sites are numbered in the order in which the structure lists them.", "Wavevectors q are in the reciprocal axes of the conventional cell.", "The remaining notes are on the crystal's structure and ground state.", "r²SCAN puts Cu's and Ag's filled d levels too high, so such a compound's gap is typically 0.6 to 1.1 eV too narrow, and can close."], "values": {"conductivity_W_per_m_K": 21, "isotopically_pure_conductivity_W_per_m_K": 21, "conductivity_in_100_nm_grains_W_per_m_K": 8.5, "frequency_below_which_heat_is_carried_in_100_nm_grains_cm-1": {"50%": 88, "90%": 198}, "percent_of_heat_by_the_lowest_three_branches_in_100_nm_grains": 72, "lattice_thermal_diffusivity_mm2_per_s": 9.1, "isochoric_heat_capacity_MJ_per_m3_K": 2.29, "heat_carriers": {"median_free_path_nm": 170, "median_speed_km_per_s": 3.5, "median_lifetime_ps": 45, "percent_of_heat_capacity_that_carries_half_the_heat": 0.86}, "frequency_below_which_heat_is_carried_cm-1": {"50%": 67, "90%": 159}, "percent_of_heat_by_frequency_cm-1": {"0 to 40": 19, "40 to 60": 24, "60 to 80": 21, "80 to 100": 18, "100 to 120": 5, "120 to 140": 2, "140 to 160": 2, "160 to 180": 4, "180 to 200": 2, "over 200": 4}, "percent_of_heat_by_branch": {"1": 32, "2": 35, "3": 21, "4": 1, "5": 0, "6": 0, "7 to 42": 11}, "modes_that_carry_the_most_heat": [{"branch": 3, "at": "q = (1/9, 1/9, 1/9)", "equivalent_wavevectors": 8, "frequency_cm-1": 45, "speed_km_per_s": 6.6, "lifetime_ps": 80, "percent_of_heat": 6.4}, {"branch": 1, "at": "q = (1/9, 1/9, 1/9)", "equivalent_wavevectors": 8, "frequency_cm-1": 24, "speed_km_per_s": 3.5, "lifetime_ps": 260, "percent_of_heat": 5.9}, {"branch": 2, "at": "q = (1/9, 1/9, 1/9)", "equivalent_wavevectors": 8, "frequency_cm-1": 24, "speed_km_per_s": 3.5, "lifetime_ps": 260, "percent_of_heat": 5.9}, {"branch": 2, "at": "q = (1/3, 1/9, 1/9)", "equivalent_wavevectors": 24, "frequency_cm-1": 48, "speed_km_per_s": 3.5, "lifetime_ps": 73, "percent_of_heat": 3.6}, {"branch": 3, "at": "q = (1/3, 1/9, 1/9)", "equivalent_wavevectors": 24, "frequency_cm-1": 82, "speed_km_per_s": 5.9, "lifetime_ps": 26, "percent_of_heat": 3.4}, {"branch": 1, "at": "q = (1/3, 1/9, 1/9)", "equivalent_wavevectors": 24, "frequency_cm-1": 47, "speed_km_per_s": 3.7, "lifetime_ps": 58, "percent_of_heat": 3.2}, {"branch": 3, "at": "q = (2/9, 2/9, 0)", "equivalent_wavevectors": 12, "frequency_cm-1": 71, "speed_km_per_s": 6.0, "lifetime_ps": 39, "percent_of_heat": 3.0}, {"branch": 3, "at": "q = (2/9, 0, 0)", "equivalent_wavevectors": 6, "frequency_cm-1": 49, "speed_km_per_s": 6.2, "lifetime_ps": 60, "percent_of_heat": 3.0}], "heat_capacity_weighted_anharmonic_linewidth_percent_of_frequency": 0.54, "cubic_forces_at_classical_thermal_displacements_percent_of_harmonic": 13, "four_phonon_percent_of_heat_carrying_phonons_scattering": 5, "tunnelling_percent_of_conductivity": 1}, "structure": {"cell": {"a": 9.534}, "sites": [["Cu", "4a", 0, 0, 0], ["Co", "16e", 0.6277, 0.6277, 0.6277], ["Ga", "4c", 0.25, 0.25, 0.25], ["S", "16e", 0.3886, 0.3886, 0.3886], ["S", "16e", 0.8615, 0.8615, 0.8615]], "relaxed_in": "r²SCAN", "starting_structure": "a guess, made by putting other elements into another crystal's structure, and relaxing or resizing it with learned potentials"}, "ground_state": {"method": "r²SCAN", "program": "dft", "energy_above_hull_meV_per_atom": 0, "magnetic_order": "none"}, "notes_on_the_results": {"notes": ["The conductivity would be 5% higher without four-phonon scattering, and 1% lower in the relaxation-time approximation.", "Our own correction for the longest sound waves, which phono3py's mesh samples poorly, gives 14% of the conductivity.", "By the fitted force constants, the lowest optical mode at Γ is 129 cm⁻¹, with 68% of its kinetic energy on Cu, 21% on Ga and 11% on S; and the lowest mode of the waves that double the cell, at L, is 87 cm⁻¹, moving the atoms mostly across the wavevector, with 39% of its kinetic energy on S (20% on S2 and 19% on S1), 36% on Co, 14% on Cu and 10% on Ga. A mode can be low because its atoms are heavy, so these shares needn't show which atom is held most loosely.", "A separate calculation of its harmonic spectrum, by frozen waves, found no imaginary mode at its own wavevectors."]}, "run_times": {"this_property": ["Drawing of randomly displaced supercells: 1 s on 4 vCPUs (Intel Xeon).", "r²SCAN single point, 56 runs: from 7 s (42 atoms, 12 k-points) to 29 s (70 atoms, 2×2×2 k-mesh) on 16 vCPUs (AMD EPYC), summing to 16 min.", "r²SCAN single point, 4 runs (42 atoms, 9 k-points): 20 to 28 s each on 4 vCPUs (AMD EPYC), summing to 96 s.", "r²SCAN DFPT permittivity and Born charges with their ground state (14 atoms, 5×5×5 k-mesh, further k-points of its own for the field's response): 16 s on 16 vCPUs (AMD EPYC).", "phono3py and FourPhonon, phonon Boltzmann transport with three-phonon scattering and randomly sampled four-phonon processes, after a fit of force constants to given forces (14 atoms, 729 three-phonon q-points): 87 s on 16 vCPUs (AMD EPYC).", "Together these used 4.8 vCPU-hours."]}}